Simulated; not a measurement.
{"formula": "CeCm5N6", "space_group": "C2/m", "property": "plasma frequency and Fermi velocity", "method": {"name": "r²SCAN", "program": "The DFT code and BoltzTraP2 26.3.1", "known_error": "In our tests on 28 metals, its plasma frequencies missed the measured ones by 13% in the median and were mostly too high, most of all in the magnets Fe and FeSn, at 1.7 and 2.6 times the measured."}, "notes": ["BoltzTraP2 interpolated the bands from 455 irreducible k-points. The sums over the Fermi surface are at 300 K, without spin–orbit coupling. The plasma frequency is Drude's, unscreened. All electrons are taken to have one mean free path λ, which isn't calculated. Correlations that make electrons heavier are left out.", "In reality an actinide's 5f bands are much changed by spin–orbit coupling and by correlation, which are left out, so these figures are only a rough guide wherever those bands reach the Fermi level.", "These are the figures of the magnetic order that is given, and can change much with that order.", "Where Ce's 4f states lie at the Fermi level, their correlation can make the real velocity and plasma frequency far lower.", "The remaining notes are on the crystal's structure and ground state.", "Nearly all the compounds of Cm from which the hull is built are copies of like elements' compounds, so a missing competing phase is likelier than usual.", "r²SCAN leaves the 4f electron of trivalent Ce at the Fermi level, which can make an insulator a metal. A partly filled 4f shell has several states in r²SCAN, and a calculation can end in one that is up to 0.1 eV per atom above the lowest.", "r²SCAN can choose the wrong magnetic order in a metal."], "values": {"plasma_frequency_eV": 2.13, "rms_fermi_velocity_1e5_m_per_s": 3.45, "resistivity_times_mean_free_path_1e-16_ohm_m2": 40.0, "lowest_plasma_frequency_eV": 0.83, "highest_plasma_frequency_eV": 2.55, "resistivity_times_mean_free_path_along_best_axis_1e-16_ohm_m2": 27.8, "resistivity_times_mean_free_path_along_worst_axis_1e-16_ohm_m2": 268}, "structure": {"cell": {"a": 6.161, "b": 10.67, "c": 6.171, "beta": 109.43}, "sites": [["Ce", "2a", 0, 0, 0], ["Cm", "2d", 0, 0.5, 0.5], ["Cm", "4g", 0, 0.3335, 0], ["Cm", "4h", 0, 0.167, 0.5], ["N", "4i", 0.2452, 0, 0.7535], ["N", "8j", 0.2461, 0.1637, 0.2471]], "relaxed_in": "r²SCAN", "starting_structure": "a guess, made by putting other elements into another crystal's structure, with its cell estimated from like compounds, by learned potentials and a fit to DFT's volumes"}, "ground_state": {"method": "r²SCAN", "program": "dft", "energy_above_hull_meV_per_atom": 0, "magnetic_order": "antiferromagnetic"}, "notes_on_the_results": {"notes": ["The plasma frequency is 2.55 eV along b, 2.54 along a and 0.83 normal to the ab plane, with a root mean square of 2.13. On their own k-mesh, these sums have 0.23 states per eV and atom at the Fermi level.", "The resistivity times λ is 27.8 × 10⁻¹⁶ Ω m² along b, 28.3 along a and 268 normal to the ab plane, with a harmonic mean of 40.0."]}, "run_times": {"this_property": ["r²SCAN single point with band energies, 8 runs (24 atoms, 256 k-points, spin-polarised): from 8.0 min (bands at 160 k-points) to 21 min (bands at 228 k-points) on 16 vCPUs (Intel Xeon), summing to 1.9 h.", "BoltzTraP2, band interpolation and Boltzmann transport, 3 runs (24 atoms, 14 bands): from 4 s (65 irreducible k-points) to 5 s (455 irreducible k-points) on 4 vCPUs (AMD EPYC), summing to 13 s.", "Together these used 30 vCPU-hours."]}}